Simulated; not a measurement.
{"material": "Fm-3m Co₂FeAl(111) on P-3m1 La₂O₂S(0001)", "family": "metals on semiconductors and insulators", "design": {"substrate": "La2O2S", "film": "Co2FeAl", "fit": 1}, "method": "One abrupt interface between two stoichiometric slabs in vacuum, at 0 K, with the film strained to the substrate. Indices are on the axes of each space group's standard setting. Each crystal was relaxed beforehand in r²SCAN+rVV10 in VASP. The learned potential PET-MAD ranked its faces and endings, and with D3 chose the arrangement, and but for magnetic metals and some other magnets set the film's thinning and inner displacements and each slab's far face, which DFT holds as they are. r²SCAN+rVV10 in our DFT code (PAW, 480 eV, dipole correction) relaxed up to 6 Å on each side of the interface, and the same atoms of each slab alone, for up to three pairs of endings. The values are those of the pair with the highest work of separation less the cost of its two cuts, which is the potential's less what the bare slabs gain in DFT. Band edges are those of the unstrained bulk crystals in HSE06, plus any spin–orbit shift from r²SCAN in VASP, lined up by the atoms' potentials in each slab's middle, and followed to the interface along any field there.", "check_against_measurements": {"summary": "The barriers were compared with published measurements on 249 pairs, whatever face was measured and with a pair's two barriers related by its measured gap, and were 0.45 eV off for electrons and 0.53 for holes (root mean square), with the largest misses on wide gaps. Their differences between two substrates under one metal beat predicting none, though for electrons only narrowly without the gaps of over 5 eV, but those between two metals on one substrate didn't: they were 0.44 eV off against 0.38, though 70% of those measured at 0.2 eV or more had the right sign. The works were compared with those of 62 pairs, mostly from liquid drops on ceramics or glass and then raised by 28% (the median by which the solid metals' calculated surface energies exceed their liquids' measured surface tensions), and were 0.76 J/m² too high on average, most of all on nitrides, SiC and diamond, and their differences were worse than predicting none (1.04 against 0.54 J/m²). The dipole is unchecked. Where two metals' barriers were calculated to differ by 0.65 eV or more, the measured difference was typically a third of that, so a ranking of metals is the calculation's, and may not hold in real contacts. The 25 electron barriers that were calculated at 0.6 eV or less, with 1.5 eV or more for holes, were 0.5 eV too low on average. About a fifth of the library was added after this comparison: most of its magnets, ordered alloys and semimetals, every crystal of over 24 atoms, and those with Pr, Nd or a noble gas. Eleven electron barriers with those metals, seven of them Cr's, were then 0.77 eV off, or 0.43 without Cr on BN, which was 2.2 eV too low. Three more were stopped unfinished.", "properties": {"electron barrier": {"bar": "missed, with an error in a change of substrate of 0.63 eV, against a bar of 0.40 and 1.31 for predicting no change", "least_change_taken_as_resolved": "0.65 eV"}, "hole barrier": {"bar": "missed, with an error in a change of substrate of 0.80 eV, against a bar of 0.40 and 1.71 for predicting no change", "least_change_taken_as_resolved": "0.8 eV"}}, "failed": {"a barrier's change between two metals on one substrate": "an error of 0.44 eV, against a bar of 0.40 and 0.38 for predicting no change", "work of separation": "an error in a change of 1.04 J/m², against a bar of 0.45 and 0.54 for predicting no change"}}, "known_limit": "Against measurements of liquid metals on crystals with a gap, this method's works of separation did worse than predicting no change. They are those of ideal, clean faces, and can be many times the measured ones, above all on diamond, SiC and nitrides.", "warnings": ["Nothing tests how far the two crystals would react in time, or whether this interface could be grown. Other faces, endings or oxygen contents can give very different values."], "substrate": {"formula": "La2O2S", "space_group": "P-3m1", "lattice_lengths_A": [4.042, 4.042, 6.931], "face": "(0001)", "cells_in_the_ending": 1, "outer_planes_before_relaxing": "O, La at 0.6 Å, S at 2.6 Å", "on_the_relaxed_bare_face": "each element's outermost atom lies at a depth of 0.0 Å for O, 0.6 Å for La and 2.5 Å for S", "hse06_gap_eV": 4.08, "r2scan_rvv10_gap_without_spin_orbit_coupling_eV": 3.34, "spin_orbit_coupling_included": true, "bare_ionisation_energy_eV": 5.58, "bare_electron_affinity_eV": 1.5}, "film": {"formula": "Co2FeAl", "space_group": "Fm-3m", "lattice_lengths_A": [5.644, 5.644, 5.644], "face": "(111)", "cells_in_the_ending": 1, "outer_planes_before_relaxing": "Al, Co at 0.8 Å, Fe at 1.6 Å, Co at 2.4 Å", "on_the_relaxed_bare_face": "each element's outermost atom lies at a depth of 0.0 Å for Al, 0.8 Å for Co and 1.4 Å for Fe", "note": "The lattice lengths are the unstrained crystal's, and the bare levels the strained film's.", "bare_work_function_eV": 4.53}, "fit": "1 cell of Co₂FeAl(111) on 1 of La₂O₂S(0001), with [01-1] along [11-20], in 14.2 Å² and 31 atoms; the film is strained by +1.3% and +1.3% in the plane and −1.4% along its normal", "values": {"electron_barrier_eV": 1.12, "hole_barrier_eV": 2.97, "work_of_separation_J_per_m2": 2.33, "shortest_distance_across_A": 1.84, "interface_dipole_eV": 1.91}, "standard_errors": {"work_of_separation_J_per_m2": 0.04, "electron_barrier_eV": 0.17, "hole_barrier_eV": 0.17, "interface_dipole_eV": 0.39}, "definitions": {"electron_barrier_eV": "The substrate's conduction edge less the Fermi level.", "hole_barrier_eV": "The Fermi level less the substrate's valence edge.", "work_of_separation_J_per_m2": "The energy to part the interface into two relaxed slabs, with the film still strained.", "shortest_distance_across_A": "The shortest distance between an atom of the substrate and one of the film.", "interface_dipole_eV": "How far joining raises the film's levels against the substrate's, from where a common vacuum level puts them.", "standard_errors": "Rough allowances for tied endings, a field in a slab, charge in r²SCAN's bands or a semimetal's gap on the k-mesh. They aren't statistical, and leave out the method's own error."}, "search": ["the learned potential PET-MAD, with D3's dispersion, relaxed 48 placings of 3 pairs of endings, and has a work of separation of 2.70 J/m² for this one", "La₂O₂S ends, before relaxing and in one cell of its face, in O, La at 0.6 Å, S at 2.6 Å", "Co₂FeAl ends, before relaxing and in one cell of its face, in Al, Co at 0.8 Å, Fe at 1.6 Å, Co at 2.4 Å", "the potential has no spin, and was given Ni in place of Co and Cr in place of Fe", "in the search, ferromagnetic Co₂FeAl kept its bulk's structure throughout"], "other_endings": ["in the same DFT with Co₂FeAl ending in Co, Fe at 0.8 Å, Co at 1.6 Å, Al at 2.4 Å, which ranks 0.02 J/m² behind: electron barrier 1.46 eV, hole barrier 2.62 eV, dipole +1.13 eV and work of separation 2.24 J/m², with a bare work function of 4.09 eV for Co₂FeAl and Co–O nearest across (its joined cell's furthest atom, of Co, moved 0.19 Å)", "in the same DFT with Co₂FeAl ending in Fe, Co at 0.8 Å, Al at 1.6 Å, Co at 2.4 Å, which ranks 0.15 J/m² behind: electron barrier 1.20 eV, hole barrier 2.88 eV, dipole +1.60 eV and work of separation 2.31 J/m², with a bare work function of 4.30 eV for Co₂FeAl and Fe–O nearest across (its joined cell's furthest atom, of O, moved 0.10 Å)", "another pair of endings ties with the first, in this ranking or in the potential's alone, so its values could have come first"], "bonding": "shortest distance across 1.84 Å (Al–O, the film's atom first); contacts within 1.17 times their covalent radii and 0.7 Å of both atoms' shortest: Al–O 7.1 per nm² at 1.84 Å, Co–La 7.1 per nm² at 3.21 Å", "structure": {"cell_A": [[4.042, 0.0, 0.0], [-2.021, 3.501, 0.0], [0.0, 0.0, 46.08]], "symbols": "O La S La O O La S La O O La S La O Co Fe Co Al Co Fe Co Al Co Fe Co Al Co Fe Co Al", "substrate_atoms": 15, "positions_from_the_learned_potential_A": [[-0.01, 2.33, 6.65], [2.02, 1.16, 7.22], [4.04, 0.0, 9.19], [-0.01, 2.33, 11.15], [2.02, 1.17, 11.78], [-0.0, 2.33, 13.56], [2.02, 1.17, 14.19], [0.0, 0.0, 16.14], [-0.0, 2.33, 18.08], [2.02, 1.17, 18.71], [-0.0, 2.33, 20.49], [2.02, 1.17, 21.09], [4.04, 0.0, 23.09], [0.0, 2.34, 24.98], [2.02, 1.17, 25.56], [2.02, 1.17, 39.43], [-0.0, 0.0, 38.62], [-0.0, 2.34, 37.82], [2.02, 1.17, 37.02], [-0.0, 0.0, 36.21], [-0.0, 2.34, 35.41], [2.02, 1.17, 34.61], [-0.0, 0.0, 33.8], [-0.0, 2.34, 33.0], [2.02, 1.17, 32.2], [-0.0, 0.0, 31.4], [-0.0, 2.34, 30.59], [2.02, 1.17, 29.79], [-0.0, 0.0, 28.99], [-0.0, 2.34, 28.18], [2.02, 1.17, 27.38]], "relaxed_positions_A": [[-0.01, 2.33, 6.65], [2.02, 1.16, 7.22], [4.04, 0.0, 9.19], [-0.01, 2.33, 11.15], [2.02, 1.17, 11.78], [0.0, 2.33, 13.56], [2.02, 1.17, 14.19], [0.0, 0.0, 16.14], [0.0, 2.33, 18.08], [2.02, 1.17, 18.71], [0.0, 2.33, 20.49], [2.02, 1.17, 21.13], [4.04, 0.0, 23.08], [-0.0, 2.34, 25.02], [2.02, 1.17, 25.56], [2.02, 1.17, 39.42], [-0.0, 0.0, 38.62], [-0.0, 2.34, 37.81], [2.02, 1.17, 37.01], [-0.0, 0.0, 36.21], [-0.0, 2.34, 35.4], [2.02, 1.17, 34.6], [-0.0, 0.0, 33.8], [-0.0, 2.34, 33.0], [2.02, 1.17, 32.16], [-0.0, 0.0, 31.36], [-0.0, 2.34, 30.59], [2.02, 1.17, 29.78], [-0.0, 0.0, 28.81], [-0.0, 2.34, 28.23], [2.02, 1.17, 27.4]], "largest_force_eV_per_A": 0.044}, "run_times": ["structure search with the learned potential PET-MAD and D3 (31 atoms): 94 s on 16 vCPUs (AMD EPYC).", "r²SCAN+rVV10 potentials and edges of a bulk crystal in our DFT code (5 atoms): 5 s on 16 vCPUs (AMD EPYC).", "HSE06 band edges of a bulk crystal in our DFT code (5 atoms): 8 s on 16 vCPUs (AMD EPYC).", "r²SCAN+rVV10 relaxation of a slab in our DFT code, 7 runs (15 to 31 atoms): 41 to 962 s each on 16 vCPUs (AMD EPYC, Intel Xeon).", "r²SCAN+rVV10 single point of a slab in our DFT code, 7 runs (15 to 31 atoms): 28 to 458 s each on 16 vCPUs (AMD EPYC, Intel Xeon)."]}